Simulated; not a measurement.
{"series": "added S, on bare NiSi(010), in the setting Pnma, whose b is the shortest axis", "what_changes": "the coverage", "about": "These values are gathered from the members' own records, and the series may have further members that aren't given here. A pair of members is compared in the methods that have both. The methods disagree on it if two put it in opposite orders, each by more than any stated margin, and it's otherwise too close to tell if one is within that margin. Signs are counted likewise. A percentage is null where the mean size is within the margin. Agreement between methods doesn't show that they're right.", "quantities": [{"quantity": "the mean energy of 1/2 S₂(g) → S(surface), in eV", "methods_and_checks": ["r²SCAN+rVV10, on the lowest structures that a search on learned potentials and DFT's relaxations found. A mean or a change counts from the starting surface. RPBE and rev-vdW-DF2 are single points on the r²SCAN+rVV10 structures and lattice, and of those only rev-vdW-DF2 has dispersion. The cell keeps the untreated lattice, so a modified layer can be strained. Energies have no zero-point, thermal or spin–orbit terms, and none is a barrier. These values haven't been checked against measurements. "], "members": [{"member": "0.9 per nm², or 1/4 for each (1×1) cell of the unreconstructed face", "note": "Back bonds broken in the cell: 4. Added atoms that lie beneath a neighbour: 0. Its own record lists a doubt.", "r²SCAN+rVV10": -2.8, "RPBE": -1.93, "rev-vdW-DF2": -2.65}, {"member": "3.5 per nm², or 1 for each (1×1) cell of the unreconstructed face", "note": "Back bonds broken in the cell: 4. Added atoms that lie beneath a neighbour: 0. Its own record lists a doubt.", "r²SCAN+rVV10": -2.85, "RPBE": -2.13, "rev-vdW-DF2": -2.64}, {"member": "7.1 per nm², or 2 for each (1×1) cell of the unreconstructed face", "note": "Back bonds broken in the cell: 6. Added atoms that lie beneath a neighbour: 0. Its own record lists a doubt.", "r²SCAN+rVV10": -2.51, "RPBE": -1.86, "rev-vdW-DF2": -2.36}, {"member": "10.6 per nm², or 3 for each (1×1) cell of the unreconstructed face", "note": "Back bonds broken in the cell: 16. Added atoms that lie beneath a neighbour: 2. Atoms other than H, N, O, S and halogens that lie over 1.2 Å from the starting places that they best match: 3 Si (up to 3.1 Å; 3 lifted by over 1.5 Å, and at most 2.3). Its own record lists a doubt.", "r²SCAN+rVV10": -2.04, "RPBE": -1.44, "rev-vdW-DF2": -1.94}, {"member": "14.2 per nm², or 4 for each (1×1) cell of the unreconstructed face", "note": "Back bonds broken in the cell: 22. Added atoms that lie beneath a neighbour: 2. Atoms other than H, N, O, S and halogens that lie over 1.2 Å from the starting places that they best match: 4 Si (up to 5.0 Å; 4 lifted by over 1.5 Å, and at most 4.0). New bonds among the surface's own atoms: 1 Ni–Ni. Its own record lists a doubt.", "r²SCAN+rVV10": -1.95, "RPBE": -1.43, "rev-vdW-DF2": -1.84}], "agreement": {"margin": 0.03, "all methods": {"on_each_member's_sign": {"agree": 5, "disagree": 0}, "on_each_pair's_order": {"agree": 8, "disagree": 0, "too_close_to_tell": 2}}, "RPBE against r²SCAN+rVV10": {"on_each_member's_sign": {"agree": 5, "disagree": 0}, "on_each_pair's_order": {"agree": 9, "disagree": 0, "too_close_to_tell": 1}, "mean_difference": 0.672, "mean_absolute_difference_as_percent_of_the_mean_size": 27.7, "mean_absolute_difference_in_changes_between_members_as_percent_of_their_mean_size": 32.0}, "rev-vdW-DF2 against r²SCAN+rVV10": {"on_each_member's_sign": {"agree": 5, "disagree": 0}, "on_each_pair's_order": {"agree": 9, "disagree": 0, "too_close_to_tell": 1}, "mean_difference": 0.144, "mean_absolute_difference_as_percent_of_the_mean_size": 5.9, "mean_absolute_difference_in_changes_between_members_as_percent_of_their_mean_size": 10.2}}}, {"quantity": "the change of the work function, in eV", "methods_and_checks": ["r²SCAN+rVV10, on the lowest structures that a search on learned potentials and DFT's relaxations found. A mean or a change counts from the starting surface. RPBE and rev-vdW-DF2 are single points on the r²SCAN+rVV10 structures and lattice, and of those only rev-vdW-DF2 has dispersion. The cell keeps the untreated lattice, so a modified layer can be strained. Energies have no zero-point, thermal or spin–orbit terms, and none is a barrier. These values haven't been checked against measurements. A rebuilt layer's shift of levels depends on the structure that its search ended in, which all the methods share. In 76 such layers a second search moved it by a mean 22% (0.24 eV) in r²SCAN+rVV10, and by up to 2 eV, with a change of sign. It moved 78 plain overlayers' shifts by a mean 4%, and seven of those by 0.05 to 0.5 eV."], "members": [{"member": "0.9 per nm², or 1/4 for each (1×1) cell of the unreconstructed face", "note": "Its own record lists a doubt.", "r²SCAN+rVV10": 0.17, "RPBE": 0.16, "rev-vdW-DF2": 0.15}, {"member": "3.5 per nm², or 1 for each (1×1) cell of the unreconstructed face", "note": "Its own record lists a doubt.", "r²SCAN+rVV10": 0.17, "RPBE": 0.19, "rev-vdW-DF2": 0.16}, {"member": "7.1 per nm², or 2 for each (1×1) cell of the unreconstructed face", "note": "Its own record lists a doubt.", "r²SCAN+rVV10": 0.31, "RPBE": 0.3, "rev-vdW-DF2": 0.28}, {"member": "10.6 per nm², or 3 for each (1×1) cell of the unreconstructed face", "note": "Its own record lists a doubt.", "r²SCAN+rVV10": 0.71, "RPBE": 0.69, "rev-vdW-DF2": 0.64}, {"member": "14.2 per nm², or 4 for each (1×1) cell of the unreconstructed face", "note": "Its own record lists a doubt.", "r²SCAN+rVV10": -0.27, "RPBE": -0.19, "rev-vdW-DF2": -0.23}], "agreement": {"margin": 0.03, "all methods": {"on_each_member's_sign": {"agree": 5, "disagree": 0}, "on_each_pair's_order": {"agree": 9, "disagree": 0, "too_close_to_tell": 1}}, "RPBE against r²SCAN+rVV10": {"on_each_member's_sign": {"agree": 5, "disagree": 0}, "on_each_pair's_order": {"agree": 9, "disagree": 0, "too_close_to_tell": 1}, "mean_difference": 0.012, "mean_absolute_difference_as_percent_of_the_mean_size": 8.6, "mean_absolute_difference_in_changes_between_members_as_percent_of_their_mean_size": 11.0}, "rev-vdW-DF2 against r²SCAN+rVV10": {"on_each_member's_sign": {"agree": 5, "disagree": 0}, "on_each_pair's_order": {"agree": 9, "disagree": 0, "too_close_to_tell": 1}, "mean_difference": -0.018, "mean_absolute_difference_as_percent_of_the_mean_size": 10.4, "mean_absolute_difference_in_changes_between_members_as_percent_of_their_mean_size": 11.4}}}, {"quantity": "the energy to take off Ni(g), in eV", "methods_and_checks": ["r²SCAN+rVV10. Each value is one local removal from the lowest structure that a search found, with ligands from within 5 Å. What stays behind was only relaxed, so a value is an upper bound, and can jump by several eV between members with the atom that was within reach and how well its hole heals. All the methods share those structures, so their agreement doesn't make such a jump a trend in etching. None has been checked against a measurement. RPBE and rev-vdW-DF2 are single points on the r²SCAN+rVV10 structures and lattice, and of those only rev-vdW-DF2 has dispersion. The cell keeps the untreated lattice, so a modified layer can be strained. Energies have no zero-point, thermal or spin–orbit terms, and none is a barrier."], "members": [{"member": "0.9 per nm², or 1/4 for each (1×1) cell of the unreconstructed face", "note": "Bonds cut: 4 Ni–Si and 1 Ni–S. Its own record lists a doubt.", "r²SCAN+rVV10": 6.12, "RPBE": 5.32, "rev-vdW-DF2": 6.1}, {"member": "3.5 per nm², or 1 for each (1×1) cell of the unreconstructed face", "note": "Bonds cut: 4 Ni–Si and 1 Ni–S. Its own record lists a doubt.", "r²SCAN+rVV10": 6.15, "RPBE": 5.32, "rev-vdW-DF2": 6.13}, {"member": "7.1 per nm², or 2 for each (1×1) cell of the unreconstructed face", "note": "Bonds cut: 4 Ni–Si and 2 Ni–S. Its own record lists a doubt.", "r²SCAN+rVV10": 6.07, "RPBE": 5.26, "rev-vdW-DF2": 6.01}, {"member": "10.6 per nm², or 3 for each (1×1) cell of the unreconstructed face", "note": "Bonds cut: 3 Ni–Si and 1 Ni–S. Its own record lists a doubt.", "r²SCAN+rVV10": 5.79, "RPBE": 4.9, "rev-vdW-DF2": 5.72}, {"member": "14.2 per nm², or 4 for each (1×1) cell of the unreconstructed face", "note": "Bonds cut: 2 Ni–Si and 2 Ni–S. Its own record lists a doubt.", "r²SCAN+rVV10": 5.36, "RPBE": 4.52, "rev-vdW-DF2": 5.37}], "agreement": {"margin": 0.03, "all methods": {"on_each_member's_sign": {"agree": 5, "disagree": 0}, "on_each_pair's_order": {"agree": 9, "disagree": 0, "too_close_to_tell": 1}}, "RPBE against r²SCAN+rVV10": {"on_each_member's_sign": {"agree": 5, "disagree": 0}, "on_each_pair's_order": {"agree": 9, "disagree": 0, "too_close_to_tell": 1}, "mean_difference": -0.834, "mean_absolute_difference_as_percent_of_the_mean_size": 14.1, "mean_absolute_difference_in_changes_between_members_as_percent_of_their_mean_size": 11.0}, "rev-vdW-DF2 against r²SCAN+rVV10": {"on_each_member's_sign": {"agree": 5, "disagree": 0}, "on_each_pair's_order": {"agree": 9, "disagree": 0, "too_close_to_tell": 1}, "mean_difference": -0.032, "mean_absolute_difference_as_percent_of_the_mean_size": 0.6, "mean_absolute_difference_in_changes_between_members_as_percent_of_their_mean_size": 10.5}}}, {"quantity": "the energy to take off SiS(g), in eV", "methods_and_checks": ["r²SCAN+rVV10. Each value is one local removal from the lowest structure that a search found, with ligands from within 5 Å. What stays behind was only relaxed, so a value is an upper bound, and can jump by several eV between members with the atom that was within reach and how well its hole heals. All the methods share those structures, so their agreement doesn't make such a jump a trend in etching. None has been checked against a measurement. RPBE and rev-vdW-DF2 are single points on the r²SCAN+rVV10 structures and lattice, and of those only rev-vdW-DF2 has dispersion. The cell keeps the untreated lattice, so a modified layer can be strained. Energies have no zero-point, thermal or spin–orbit terms, and none is a barrier."], "members": [{"member": "0.9 per nm², or 1/4 for each (1×1) cell of the unreconstructed face", "note": "Bonds cut: 6 Ni–Si, 1 Ni–S and 2 Si–S. It had none of its 1 ligand, and took 1 from other atoms. Its own record lists a doubt.", "r²SCAN+rVV10": 4.75, "RPBE": 3.36, "rev-vdW-DF2": 4.39}, {"member": "3.5 per nm², or 1 for each (1×1) cell of the unreconstructed face", "note": "Bonds cut: 4 Ni–Si, 1 Ni–S and 1 Si–S. It had 1 of its 1 ligand already. Its own record lists a doubt.", "r²SCAN+rVV10": 5.17, "RPBE": 3.74, "rev-vdW-DF2": 4.6}, {"member": "7.1 per nm², or 2 for each (1×1) cell of the unreconstructed face", "note": "Bonds cut: 4 Ni–Si and 2 Si–S. It had 1 of its 1 ligand already. Its own record lists a doubt.", "r²SCAN+rVV10": 4.03, "RPBE": 2.7, "rev-vdW-DF2": 3.56}, {"member": "10.6 per nm², or 3 for each (1×1) cell of the unreconstructed face", "note": "Bonds cut: 2 Si–S, 1 Si–Si and 1 Ni–S. It had 1 of its 1 ligand already. Its own record lists a doubt.", "r²SCAN+rVV10": 3.34, "RPBE": 2.27, "rev-vdW-DF2": 2.96}, {"member": "14.2 per nm², or 4 for each (1×1) cell of the unreconstructed face", "note": "Bonds cut: 4 Ni–Si, 1 Si–S and 2 Ni–S. It had 1 of its 1 ligand already. Its own record lists a doubt.", "r²SCAN+rVV10": 3.82, "RPBE": 2.46, "rev-vdW-DF2": 3.38}], "agreement": {"margin": 0.03, "all methods": {"on_each_member's_sign": {"agree": 5, "disagree": 0}, "on_each_pair's_order": {"agree": 10, "disagree": 0}}, "RPBE against r²SCAN+rVV10": {"on_each_member's_sign": {"agree": 5, "disagree": 0}, "on_each_pair's_order": {"agree": 10, "disagree": 0}, "mean_difference": -1.32, "mean_absolute_difference_as_percent_of_the_mean_size": 31.2, "mean_absolute_difference_in_changes_between_members_as_percent_of_their_mean_size": 17.0}, "rev-vdW-DF2 against r²SCAN+rVV10": {"on_each_member's_sign": {"agree": 5, "disagree": 0}, "on_each_pair's_order": {"agree": 10, "disagree": 0}, "mean_difference": -0.444, "mean_absolute_difference_as_percent_of_the_mean_size": 10.5, "mean_absolute_difference_in_changes_between_members_as_percent_of_their_mean_size": 11.1}}}]}